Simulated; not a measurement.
{"what": "One Ar atom of 15 eV hits a monolayer of WSe₂, along the normal, as an ion from a plasma would", "aimed_at": "point 1 of an evenly scattered sequence", "series": "Other records change one of the energy, the projectile, the angle, the aim and the surface.", "method": "Born–Oppenheimer dynamics on r²SCAN forces from plane-wave PAW DFT in VASP, at a cutoff of 400 eV, with the PAW files Se_GW, W_sv_GW and Ar_GW, the Γ point, Gaussian smearing of 0.08 eV and no dipole correction. Our script moved the atoms by velocity Verlet, with a varying time step. The slab was relaxed in r²SCAN, to forces of 0.03 eV/Å, and starts at rest, with no thermal or zero-point motion. The Ar arrives as a neutral atom with 15 eV far from the surface, and stands for an ion that has been neutralised on its way in. Atoms over 6.8 Å to the side of the first contact have a weak friction, which takes up what would have spread sideways, unless the projectile has touched them or they're off their sites. Spin-polarised states are tried as atoms come loose. They're also tried every 70 steps while a bond is broken. If a trial's state is lower, and the atom or group that gains the moment is loose, that gets the difference back as motion, having been pulled back by too high a state. Otherwise the difference is lost. Whatever comes clear of the slab is taken out of the cell, and its energy is corrected for the rest of its way by calculating it and the slab apart. The run ends 60 fs after the last atom had 1 eV or was on its way out, or at a limit of time or steps. It goes on for up to 510 fs after the hardest collision while a halogen, or a projectile heavier than He, is driven in and most of the energy is potential, since it may then rebound. If a bond has changed, or the slab has gained or lost an atom, it's then relaxed with its back held, which is a sudden quench.", "surface": "The sheet has the bulk crystal's lattice, and hangs free. For this impact it was repeated sideways, to 1.94 times the area. The cell is W₃₁Se₆₂, over 292 Å², and 3.3 Å thick.", "known_errors": "This is one trajectory, and no yield or mean. The first collision changes smoothly with the aim and the energy, but what leaves and what damage stays can change wholly with a shift of a few tenths of an Å, as a real surface's vibrations would bring. The surface is undamaged, where one under a plasma is soon disordered. The electrons stay in their ground state, so an ion's neutralisation energy and any heating of the electrons are left out. The usual cells' sizes and frictions were tested with the learned potential NEP89 and a ZBL repulsion, on 780 impacts of Ar at 25 to 75 eV on 13 surfaces, against cells of about 800 to 1,500 atoms, which for the amorphous ones were wider but no deeper. The projectile's fate was the same in 97%, and the energy that it kept differed by a mean 0.4% of the impact's. Where either cell lost an atom off its top, both lost as many in about 70%. The counts of broken bonds differed by 28% of their mean. The sheet has no substrate, which would stiffen it, and could catch or send back what passes through. This sort of impact hasn't been checked against measurements.", "depths": "Depths count down from the host's top, which is the highest atom of its own elements in the slab at rest, outside any loose molecule, and are negative above that. Bonds are judged by distance.", "first_atoms_near_the_line_of_flight_in_r²SCAN": [{"atom": "Se", "depth_Å": 0.0, "off_the_line_by_Å": 0.51, "bonded_to": "3 W", "its_shortest_bond_Å": 2.53, "Bader_charge_e": -0.57}, {"atom": "W", "depth_Å": 1.67, "off_the_line_by_Å": 1.48, "bonded_to": "6 Se", "its_shortest_bond_Å": 2.53, "Bader_charge_e": 1.14}, {"atom": "W", "depth_Å": 1.67, "off_the_line_by_Å": 1.98, "bonded_to": "6 Se", "its_shortest_bond_Å": 2.53, "Bader_charge_e": 1.14}, {"atom": "Se", "depth_Å": 3.33, "off_the_line_by_Å": 0.51, "bonded_to": "3 W", "its_shortest_bond_Å": 2.53, "Bader_charge_e": -0.57}], "outcome_in_r²SCAN": "The Ar is reflected, and keeps 4.50 eV (30.0% of its energy). Nothing else leaves within 185 fs. No bond is left broken or new.", "the_trajectory_in_r²SCAN": {"fs": 185, "steps": 62, "the_projectile's_greatest_depth_Å": -1.42, "its_closest_approaches_Å": {"Se": 1.78}, "what_came_clear": [{"what": "Ar", "through": "the top", "clear_after_fs": 123, "kinetic_energy_far_away_eV": 4.5, "degrees_from_the_normal": 33, "turned_by_degrees": 147, "cost_of_the_rest_of_its_way_when_taken_out_eV": 0.01}], "greatest_kinetic_energy_of_one_of_the_slab's_atoms_eV": {"Se": {"in_the_trajectory": 6.15, "from_a_head-on_collision_of_two_free_atoms": 13.38}, "W": {"in_the_trajectory": 3.14, "from_a_head-on_collision_of_two_free_atoms": 8.8}}, "where_the_energy_is_at_the_end_eV": {"the_motion_of_all_that_left": 4.5, "the_motion_of_all_that_stayed": 5.34, "potential_energy": 5.18, "taken_up_by_friction": 0.09, "lost_by_the_total's_error": -0.1}, "some_steps": {"columns": ["fs", "the projectile's depth, Å", "its kinetic energy, eV", "its nearest atom, Å", "the slab's kinetic energy, eV", "the potential energy, eV"], "rows": [[1.3, -3.84, 15.01, "Se 3.87", 0.0, -0.01], [8.9, -3.19, 14.93, "Se 3.23", 0.0, 0.07], [16.6, -2.54, 14.12, "Se 2.60", 0.01, 0.88], [24.9, -1.9, 9.6, "Se 2.01", 0.27, 5.15], [31.3, -1.55, 3.46, "Se 1.78", 1.98, 9.66], [40.8, -1.42, 2.13, "Se 2.06", 6.23, 6.63], [56.8, -1.73, 3.73, "Se 2.63", 3.05, 8.34], [71.9, -2.19, 4.02, "Se 2.73", 6.22, 4.84], [86.4, -2.71, 4.35, "Se 3.06", 6.83, 3.92], [100.4, -3.25, 4.48, "Se 3.50", 5.37, 5.27], [114.4, -3.79, 4.51, "Se 3.97", 3.72, 6.89], [155.1, null, null, null, 3.15, 7.45]]}}, "the_hardest_collision": {"about": "The step with the greatest force on the projectile, before anything had left. Its potential energy counts from the slab at rest and the projectile far away, and is a single point in each method on r²SCAN's structures.", "fs": 31.3, "depth_Å": -1.55, "nearest_atom": "Se", "distance_Å": 1.78, "r²SCAN_force_eV_per_Å": 25.2, "the_projectile's_kinetic_energy_eV": 3.46, "potential_energy_eV": {"r²SCAN": 9.66, "r²SCAN+rVV10": 9.5, "PBEsol": 9.08, "RPBE": 10.01, "HSE06": 9.73}, "the_methods'_spread": "0.93 eV, which is 6% of the impact's energy"}, "starting_structure": {"about": "36 atoms at and beneath the first contact, relaxed in r²SCAN. All places are in Cartesian Å, with x and y from the aim, and z from the host's top. The line of flight crosses x = y = 0 at z = 2.00.", "cell": [[11.55, -14.289, 0.0], [6.6, 17.147, 0.0], [0.0, 0.0, 17.3]], "r²SCAN_gap_on_these_k-points_eV": 2.23, "atoms": ["Se -0.51 -0.01 0.00", "Se 2.79 -0.01 0.00", "Se 1.14 2.85 0.00", "Se 1.14 -2.87 0.00", "Se -2.16 2.85 0.00", "Se -2.16 -2.87 0.00", "Se -3.81 -0.01 0.00", "Se 4.44 2.85 0.00", "Se 4.44 -2.87 0.00", "Se -0.51 5.70 0.00", "Se -0.51 -5.73 0.00", "Se 6.09 -0.01 0.00", "Se -5.46 2.85 0.00", "Se -5.46 -2.87 0.00", "Se 2.79 5.70 0.00", "W 1.14 0.94 -1.67", "W -0.51 -1.92 -1.67", "W -2.16 0.94 -1.67", "W 2.79 -1.92 -1.67", "W -0.51 3.80 -1.67", "W -3.81 -1.92 -1.67", "W 4.44 0.94 -1.67", "W 2.79 3.80 -1.67", "W 1.14 -4.78 -1.67", "W -2.16 -4.78 -1.67", "W -3.81 3.80 -1.67", "W -5.46 0.94 -1.67", "Se -0.51 -0.01 -3.33", "Se 2.79 -0.01 -3.33", "Se 1.14 2.85 -3.33", "Se 1.14 -2.87 -3.33", "Se -2.16 2.85 -3.33", "Se -2.16 -2.87 -3.33", "Se -3.81 -0.01 -3.33", "Se 4.44 2.84 -3.33", "Se 4.44 -2.87 -3.33"]}, "run_times": ["r²SCAN relaxation in VASP (93 atoms): 1,131 s on 32 vCPUs (AMD EPYC).", "single points of a free atom or molecule in VASP, in several spin states (r²SCAN) (1 atoms): 32 s on 16 vCPUs (AMD EPYC).", "a leg of a r²SCAN trajectory in VASP (94 atoms): 6,572 s on 32 vCPUs (AMD EPYC).", "single points in VASP (r²SCAN, r²SCAN+rVV10, PBEsol, RPBE), 2 runs (93 to 94 atoms): 369 to 532 s each on 32 vCPUs (Intel Xeon).", "single points of a free atom or molecule in VASP, in several spin states (r²SCAN, r²SCAN+rVV10, PBEsol, RPBE) (1 atoms): 54 s on 16 vCPUs (AMD EPYC).", "r²SCAN single point in VASP, with Bader's charges by critic2 (93 atoms): 375 s on 32 vCPUs (Intel Xeon).", "single points in VASP (r²SCAN, HSE06), 2 runs (93 to 94 atoms): 2,842 to 3,017 s each on 32 vCPUs (AMD EPYC).", "single points of a free atom or molecule in VASP, in several spin states (r²SCAN, HSE06) (1 atoms): 52 s on 16 vCPUs (AMD EPYC)."]}